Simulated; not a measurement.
{"series": "Pairs of Sn on a site of Hf with a defect on a site of O in monoclinic HfO2, at the charge -2", "what_changes": "the partner", "about": "These values are gathered from the members' own records, and the series may have further members that aren't given here. A pair of members is compared in the methods that have both. The methods disagree on it if two put it in opposite orders, each by more than any stated margin, and it's otherwise too close to tell if one is within that margin. Signs are counted likewise. A percentage is null where the mean size is within the margin. Agreement between methods doesn't show that they're right.", "quantities": [{"quantity": "the relaxation volume with the Fermi level tied to the valence band's edge, in Å³", "methods_and_checks": ["Plane-wave PAW DFT, from supercells' stresses, with each method on its own lattice. Against measurements, and as a share of their mean size, HSE06 missed the volumes of 12 dopants in Si, Ge, GaAs and diamond by 20% on average, the pressure shifts of 16 levels in Si, Ge, GaAs and InP by 19%, and the traceless dipoles of 6 defects in Si and diamond by 26%, with every clear sign right. Most of those levels' shifts are largely the band's own. No other host was checked, and so no oxide or nitride."], "members": [{"member": "C on a site of O", "HSE06": 10.0, "DD-r²SCAN": 12.6, "r²SCAN": 12.3}, {"member": "S on a site of O", "HSE06": 17.6, "DD-r²SCAN": 18.5, "r²SCAN": 18.3}], "agreement": {"margin": 0.7, "all methods": {"on_each_member's_sign": {"agree": 2, "disagree": 0}, "on_each_pair's_order": {"agree": 1, "disagree": 0}}, "DD-r²SCAN against HSE06": {"on_each_member's_sign": {"agree": 2, "disagree": 0}, "on_each_pair's_order": {"agree": 1, "disagree": 0}, "mean_difference": 1.75, "mean_absolute_difference_as_percent_of_the_mean_size": 12.7, "mean_absolute_difference_in_changes_between_members_as_percent_of_their_mean_size": 22.4}, "r²SCAN against HSE06": {"on_each_member's_sign": {"agree": 2, "disagree": 0}, "on_each_pair's_order": {"agree": 1, "disagree": 0}, "mean_difference": 1.5, "mean_absolute_difference_as_percent_of_the_mean_size": 10.9, "mean_absolute_difference_in_changes_between_members_as_percent_of_their_mean_size": 21.1}}}]}